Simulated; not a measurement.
{"series": "Local modes of B_Si–v_N(0) across hosts", "what_changes": "the host", "about": "These values are gathered from the members' own records, and the series may have further members that aren't given here. A pair of members is compared in the methods that have both. The methods disagree on it if two put it in opposite orders, each by more than any stated margin, and it's otherwise too close to tell if one is within that margin. Signs are counted likewise. A percentage is null where the mean size is within the margin. Agreement between methods doesn't show that they're right.", "quantities": [{"quantity": "the harmonic wavenumber of the highest local vibrational mode of the defect's light atoms and their neighbours, in cm⁻¹", "methods_and_checks": ["Plane-wave PAW DFT in VASP, by finite displacements, in cells of 64 to 224 sites. Each method relaxes the defect itself, on one fixed lattice. A mode counts as local only outside the host's phonon bands, so a defect with none may still vibrate faster than one whose mode lies in a gap between them. Another method's value is for the mode that is highest in r²SCAN, though it may not be that method's own highest. It's r²SCAN's value times their ratio, which may be from a smaller cell or fewer k-points. A small v is a vacancy. For modes of heavier atoms, r²SCAN passed a check against 45 measured lines in semiconductors, with none in an oxide. It found no mode for one. Its harmonic values of the rest were 2.0% off on average and 9% at worst, and its changes between defects in one host were 8% off, with the right sign in 269 of the 270 that were over 3%. HSE06 was about 2% off, and PBEsol and RPBE 3 to 4% too low."], "members": [{"member": "orthorhombic Si₂N₂O", "note": "In r²SCAN it lies 3% above the host's phonon bands, but so near them that the longest longitudinal optical waves, which the cell lacks, may reach it. The light atom with the largest share is B (50%), which is nearest to O at 1.38 Å and N at 1.47 Å.", "r²SCAN": 1241.0, "HSE06": 1265.0, "PBEsol": 1239.0, "RPBE": 1218.0}, {"member": "β-Si₃N₄", "note": "In r²SCAN it lies 4% above the host's phonon bands, but so near them that the longest longitudinal optical waves, which the cell lacks, may reach it. The light atom with the largest share is B (50%), which is nearest to N at 1.47 Å and N at 1.50 Å.", "r²SCAN": 1171.0, "HSE06": 1189.0, "PBEsol": 1173.0, "RPBE": 1176.0}], "agreement": {"margin": 10.0, "all methods": {"on_each_member's_sign": {"agree": 2, "disagree": 0}, "on_each_pair's_order": {"agree": 1, "disagree": 0}}, "HSE06 against r²SCAN": {"on_each_member's_sign": {"agree": 2, "disagree": 0}, "on_each_pair's_order": {"agree": 1, "disagree": 0}, "mean_difference": 21.0, "mean_absolute_difference_as_percent_of_the_mean_size": 1.7, "mean_absolute_difference_in_changes_between_members_as_percent_of_their_mean_size": 8.6}, "PBEsol against r²SCAN": {"on_each_member's_sign": {"agree": 2, "disagree": 0}, "on_each_pair's_order": {"agree": 1, "disagree": 0}, "mean_difference": 0.0, "mean_absolute_difference_as_percent_of_the_mean_size": 0.2, "mean_absolute_difference_in_changes_between_members_as_percent_of_their_mean_size": 5.7}, "RPBE against r²SCAN": {"on_each_member's_sign": {"agree": 2, "disagree": 0}, "on_each_pair's_order": {"agree": 1, "disagree": 0}, "mean_difference": -9.0, "mean_absolute_difference_as_percent_of_the_mean_size": 1.2, "mean_absolute_difference_in_changes_between_members_as_percent_of_their_mean_size": 40.0}}}]}